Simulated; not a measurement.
{"material": "I4/mmm Ba₂ZnN₂(001) on Pnma LaYO₃(100)", "family": "junctions of semiconductors and insulators", "design": {"substrate": "LaYO3", "film": "Ba2ZnN2", "fit": 1}, "method": "One abrupt interface between two stoichiometric slabs in vacuum, at 0 K, with the film strained to the substrate. Indices are on the axes of each space group's standard setting. Each crystal was relaxed beforehand in r²SCAN+rVV10 in VASP. The learned potential PET-MAD ranked its faces and endings, and with D3 chose the arrangement, and but for magnetic metals and some other magnets set the film's thinning and inner displacements and each slab's far face, which DFT holds as they are. r²SCAN+rVV10 in our DFT code (PAW, 480 eV, dipole correction) relaxed up to 6 Å on each side of the interface, and the same atoms of each slab alone, for up to three pairs of endings. The values are those of the pair with the highest work of separation less the cost of its two cuts, which is the potential's less what the bare slabs gain in DFT. Band edges are those of the unstrained bulk crystals in HSE06, plus any spin–orbit shift from r²SCAN in VASP, lined up by the atoms' potentials in each slab's middle, and followed to the interface along any field there.", "check_against_measurements": {"summary": "The valence offsets were compared with published measurements on 103 pairs, whatever face was measured, and the conduction offsets on 40, many of them derived from measured gaps. They were 0.91 and 0.93 eV off (root mean square). Half of the valence offsets were within 0.38 eV, but 19 missed by over 1 eV, and the worst by 3.9 eV. Sorted afterwards, those with a face that is said to be made neutral by a partly filled plane, or with a warning of a field, did no better than predicting no change, and those with a gap of over 6 eV were about 1.2 eV off. The work and the dipole are unchecked. About a fifth of the library was added after this comparison: most of its magnets, ordered alloys and semimetals, every crystal of over 24 atoms, and those with Pr, Nd or a noble gas.", "properties": {"valence offset": {"bar": "missed, with a mean error in a change of 0.92 eV, against a bar of 0.35 and 1.76 for predicting no change", "least_change_taken_as_resolved": "0.95 eV"}, "conduction offset": {"bar": "missed, with a mean error in a change of 0.70 eV, against a bar of 0.35 and 1.42 for predicting no change", "least_change_taken_as_resolved": "0.95 eV"}}}, "known_limit": "Our DFT code often warns that a k-mesh, which is shifted off Γ, lacks the crystal's symmetry. For 107 bulk crystals with that warning, the HSE06 gaps were within 0.1 eV of VASP's. Its effect on the slabs is untested.", "warnings": ["Nothing tests how far the two crystals would react in time, or whether this interface could be grown. Other faces, endings or oxygen contents can give very different values."], "caution": "Some of these results are doubtful; see the notes after them.", "substrate": {"formula": "LaYO3", "space_group": "Pnma", "lattice_lengths_A": [6.075, 8.487, 5.868], "face": "(100)", "cells_in_the_ending": 1, "outer_planes_before_relaxing": "O₂, LaO at 0.8 Å, Y₂ at 1.2 Å, LaO at 1.5 Å", "on_the_relaxed_bare_face": "each element's outermost atom lies at a depth of 0.0 Å for O, 0.6 Å for La and 0.8 Å for Y", "hse06_gap_eV": 6.36, "r2scan_rvv10_gap_without_spin_orbit_coupling_eV": 4.99, "spin_orbit_coupling_included": true, "bare_ionisation_energy_eV": 6.52, "bare_electron_affinity_eV": 0.17}, "film": {"formula": "Ba2ZnN2", "space_group": "I4/mmm", "lattice_lengths_A": [4.146, 4.146, 12.914], "face": "(001)", "cells_in_the_ending": 1, "outer_planes_before_relaxing": "BaN, Zn at 2.0 Å", "on_the_relaxed_bare_face": "each element's outermost atom lies at a depth of 0.0 Å for Ba, 0.4 Å for N and 2.2 Å for Zn", "note": "The lattice lengths are the unstrained crystal's, and the bare levels the strained film's.", "hse06_gap_eV": 1.18, "r2scan_rvv10_gap_without_spin_orbit_coupling_eV": 0.67, "spin_orbit_coupling_included": true, "bare_ionisation_energy_eV": 2.25, "bare_electron_affinity_eV": 1.07}, "fit": "6 cells of Ba₂ZnN₂(001) on 2 of LaYO₃(100), with [1-10] along [001], in 99.6 Å² and 240 atoms; the film is strained by +0.1% and −3.5% in the plane and +1.6% along its normal", "values": {"valence_offset_eV": 3.38, "conduction_offset_eV": -1.79, "work_of_separation_J_per_m2": 0.77, "shortest_distance_across_A": 2.44, "interface_dipole_eV": -0.89, "alignment": "straddling (type I), with the lower conduction edge in Ba₂ZnN₂ and the higher valence edge in Ba₂ZnN₂"}, "standard_errors": {}, "definitions": {"valence_offset_eV": "The film's valence edge less the substrate's.", "conduction_offset_eV": "The film's conduction edge less the substrate's.", "work_of_separation_J_per_m2": "The energy to part the interface into two relaxed slabs, with the film still strained.", "shortest_distance_across_A": "The shortest distance between an atom of the substrate and one of the film.", "interface_dipole_eV": "How far joining raises the film's levels against the substrate's, from where a common vacuum level puts them."}, "search": ["the learned potential PET-MAD, with D3's dispersion, relaxed 32 placings, and has a work of separation of 0.72 J/m² for this one", "LaYO₃ ends, before relaxing and in one cell of its face, in O₂, LaO at 0.8 Å, Y₂ at 1.2 Å, LaO at 1.5 Å", "Ba₂ZnN₂ ends, before relaxing and in one cell of its face, in BaN, Zn at 2.0 Å"], "other_endings": [], "bonding": "shortest distance across 2.44 Å (N–La, the film's atom first); contacts within 1.17 times their covalent radii and 0.7 Å of both atoms' shortest: N–La 2.0 per nm² at 2.44–2.45 Å, Ba–O 10.0 per nm² at 2.58–3.25 Å, Ba–La 1.0 per nm² at 3.40 Å, Ba–Y 2.0 per nm² at 3.41 Å", "structure": {"cell_A": [[5.868, 0.0, 0.0], [0.0, 16.974, 0.0], [0.0, 0.0, 57.6]], "symbols": "O O O La Y Y La O O O O O O La Y Y La O O O O O O La Y Y La O O O O O O La Y Y La O O O O O O La Y Y La O O O O O O La Y Y La O O O O O O La Y Y La O O O O O O La Y Y La O O O O O O La Y Y La O O O O O O La Y Y La O O O O O O La Y Y La O O O O O O La Y Y La O O O Ba N Zn N Ba Ba N Zn N Ba Ba N Zn N Ba Ba N Zn N Ba Ba N Zn N Ba Ba N Zn N Ba Ba N Zn N Ba Ba N Zn N Ba Ba N Zn N Ba Ba N Zn N Ba Ba N Zn N Ba Ba N Zn N Ba Ba N Zn N Ba Ba N Zn N Ba Ba N Zn N Ba Ba N Zn N Ba Ba N Zn N Ba Ba N Zn N Ba Ba N Zn N Ba Ba N Zn N Ba Ba N Zn N Ba Ba N Zn N Ba Ba N Zn N Ba Ba N Zn N Ba", "substrate_atoms": 120, "positions_from_the_learned_potential_A": [[5.12, 4.11, 7.3], [5.12, 0.13, 7.3], [2.28, 2.12, 7.77], [5.82, 6.36, 7.95], [3.1, 0.1, 8.16], [3.1, 4.14, 8.16], [0.06, 2.12, 8.25], [3.57, 6.36, 8.37], [1.27, 4.88, 9.32], [1.27, 7.86, 9.32], [4.01, 3.69, 10.03], [4.01, 0.55, 10.03], [0.77, 2.12, 10.71], [2.8, 6.37, 10.79], [0.03, 0.01, 11.11], [0.03, 4.23, 11.11], [3.02, 2.12, 11.47], [5.15, 6.37, 11.41], [1.81, 4.83, 12.32], [1.81, 7.9, 12.32], [4.74, 3.66, 13.0], [4.74, 0.59, 13.0], [2.17, 2.12, 13.81], [0.09, 6.37, 13.87], [2.93, 0.0, 14.18], [2.93, 4.24, 14.18], [5.77, 2.12, 14.48], [3.7, 6.37, 14.54], [1.13, 4.83, 15.35], [1.13, 7.9, 15.35], [4.06, 3.66, 16.04], [4.06, 0.59, 16.04], [0.76, 2.12, 16.85], [2.84, 6.37, 16.91], [0.0, 0.0, 17.21], [0.0, 4.24, 17.21], [3.03, 2.12, 17.52], [5.1, 6.37, 17.58], [1.81, 4.83, 18.39], [1.81, 7.9, 18.39], [4.74, 3.66, 19.07], [4.74, 0.59, 19.07], [2.16, 2.11, 19.94], [0.07, 6.36, 19.82], [2.97, 0.02, 20.35], [2.93, 4.2, 20.19], [5.73, 2.07, 20.58], [3.66, 6.36, 20.43], [1.06, 4.81, 21.32], [1.06, 7.91, 21.31], [4.03, 3.81, 22.13], [4.26, 0.74, 22.11], [0.54, 2.29, 23.54], [2.86, 6.36, 22.7], [0.21, 0.04, 23.34], [0.04, 4.47, 23.15], [2.96, 2.52, 23.8], [4.94, 6.36, 23.66], [1.98, 4.74, 24.12], [1.98, 7.99, 24.11], [5.12, 12.59, 7.3], [5.12, 8.62, 7.3], [2.28, 10.61, 7.77], [5.82, 14.85, 7.95], [3.1, 8.58, 8.16], [3.1, 12.63, 8.16], [0.06, 10.61, 8.25], [3.57, 14.85, 8.37], [1.27, 13.36, 9.32], [1.27, 16.34, 9.32], [4.01, 12.18, 10.03], [4.01, 9.03, 10.03], [0.77, 10.61, 10.71], [2.8, 14.85, 10.79], [0.03, 8.5, 11.11], [0.03, 12.72, 11.11], [3.02, 10.61, 11.47], [5.15, 14.85, 11.41], [1.81, 13.32, 12.32], [1.81, 16.39, 12.32], [4.74, 12.14, 13.0], [4.74, 9.07, 13.0], [2.17, 10.61, 13.81], [0.09, 14.85, 13.87], [2.93, 8.49, 14.18], [2.93, 12.73, 14.18], [5.77, 10.61, 14.48], [3.7, 14.85, 14.54], [1.13, 13.32, 15.35], [1.13, 16.39, 15.35], [4.06, 12.14, 16.04], [4.06, 9.07, 16.04], [0.76, 10.61, 16.85], [2.84, 14.85, 16.91], [0.0, 8.49, 17.21], [0.0, 12.73, 17.21], [3.03, 10.61, 17.52], [5.1, 14.85, 17.58], [1.81, 13.32, 18.39], [1.81, 16.39, 18.39], [4.74, 12.14, 19.07], [4.74, 9.07, 19.07], [2.16, 10.63, 19.95], [0.12, 14.86, 19.95], [2.92, 8.53, 20.2], [2.97, 12.72, 20.33], [5.72, 10.65, 20.59], [3.71, 14.86, 20.74], [1.09, 13.23, 21.44], [1.03, 16.56, 21.39], [4.29, 12.03, 22.09], [4.04, 8.94, 22.13], [0.56, 10.43, 23.48], [3.1, 14.81, 23.16], [0.04, 8.25, 23.14], [0.23, 12.67, 23.35], [2.95, 10.18, 23.84], [5.37, 14.84, 23.81], [2.28, 12.91, 24.18], [2.25, 16.72, 24.16], [0.06, 6.35, 50.3], [3.0, 6.34, 49.87], [2.98, 6.35, 48.07], [2.97, 6.35, 46.25], [0.04, 6.35, 46.08], [2.98, 6.35, 43.63], [0.04, 6.35, 43.41], [0.04, 6.35, 41.58], [0.04, 6.35, 39.76], [2.97, 6.35, 39.54], [0.04, 6.35, 37.06], [2.97, 6.35, 36.85], [2.97, 6.35, 35.02], [2.97, 6.35, 33.19], [0.04, 6.35, 32.97], [3.0, 6.35, 30.34], [5.74, 6.3, 30.46], [0.1, 6.4, 28.65], [0.53, 6.62, 26.96], [2.96, 6.4, 26.12], [0.06, 12.01, 50.3], [3.0, 12.0, 49.87], [2.98, 12.0, 48.07], [2.97, 12.01, 46.25], [0.04, 12.01, 46.08], [2.98, 12.01, 43.63], [0.04, 12.01, 43.41], [0.04, 12.01, 41.58], [0.04, 12.0, 39.76], [2.97, 12.01, 39.54], [0.04, 12.01, 37.06], [2.97, 12.01, 36.85], [2.97, 12.01, 35.02], [2.97, 12.0, 33.19], [0.04, 12.01, 32.97], [2.96, 11.96, 30.53], [5.74, 11.96, 30.43], [0.06, 12.04, 28.62], [0.39, 12.08, 26.87], [3.07, 12.36, 26.56], [2.99, 9.18, 50.3], [0.06, 9.17, 49.87], [0.05, 9.17, 48.07], [0.04, 9.18, 46.25], [2.97, 9.18, 46.08], [0.04, 9.18, 43.63], [2.97, 9.18, 43.41], [2.97, 9.18, 41.58], [2.97, 9.17, 39.76], [0.04, 9.18, 39.54], [2.98, 9.18, 37.06], [0.04, 9.18, 36.85], [0.04, 9.18, 35.02], [0.04, 9.17, 33.19], [2.97, 9.18, 32.97], [0.06, 9.17, 30.43], [3.0, 9.19, 29.83], [3.24, 9.35, 28.03], [3.4, 9.61, 26.16], [0.31, 9.35, 26.36], [0.06, 0.69, 50.3], [3.0, 0.68, 49.87], [2.98, 0.69, 48.07], [2.97, 0.69, 46.25], [0.04, 0.69, 46.08], [2.98, 0.69, 43.63], [0.04, 0.69, 43.41], [0.04, 0.69, 41.58], [0.04, 0.69, 39.76], [2.97, 0.69, 39.54], [0.04, 0.69, 37.06], [2.97, 0.69, 36.85], [2.97, 0.69, 35.02], [2.97, 0.69, 33.19], [0.04, 0.69, 32.97], [2.96, 0.74, 30.53], [5.73, 0.71, 30.42], [0.06, 0.65, 28.62], [0.41, 0.68, 26.87], [3.07, 0.32, 26.51], [2.99, 14.84, 50.3], [0.06, 14.83, 49.87], [0.05, 14.83, 48.07], [0.04, 14.84, 46.25], [2.97, 14.83, 46.08], [0.04, 14.84, 43.63], [2.97, 14.83, 43.41], [2.97, 14.83, 41.58], [2.97, 14.83, 39.76], [0.04, 14.83, 39.54], [2.98, 14.84, 37.06], [0.04, 14.83, 36.85], [0.04, 14.83, 35.02], [0.04, 14.83, 33.19], [2.97, 14.83, 32.97], [0.03, 14.83, 30.56], [2.72, 14.85, 30.5], [3.11, 14.84, 28.76], [3.66, 14.84, 27.07], [0.26, 14.83, 26.4], [2.99, 3.52, 50.3], [0.06, 3.51, 49.87], [0.05, 3.52, 48.07], [0.04, 3.52, 46.25], [2.97, 3.52, 46.08], [0.04, 3.52, 43.63], [2.97, 3.52, 43.41], [2.97, 3.52, 41.58], [2.97, 3.52, 39.76], [0.04, 3.52, 39.54], [2.98, 3.52, 37.06], [0.04, 3.52, 36.85], [0.04, 3.52, 35.02], [0.04, 3.52, 33.19], [2.97, 3.52, 32.97], [0.07, 3.53, 30.42], [2.95, 3.52, 29.77], [3.25, 3.34, 27.98], [3.45, 3.08, 26.12], [0.31, 3.24, 26.34]], "relaxed_positions_A": [[5.12, 4.11, 7.3], [5.12, 0.13, 7.3], [2.28, 2.12, 7.77], [5.82, 6.36, 7.95], [3.1, 0.1, 8.16], [3.1, 4.14, 8.16], [0.06, 2.12, 8.25], [3.57, 6.36, 8.37], [1.27, 4.88, 9.32], [1.27, 7.86, 9.32], [4.01, 3.69, 10.03], [4.01, 0.55, 10.03], [0.77, 2.12, 10.71], [2.8, 6.37, 10.79], [0.03, 0.01, 11.11], [0.03, 4.23, 11.11], [3.02, 2.12, 11.47], [5.15, 6.37, 11.41], [1.81, 4.83, 12.32], [1.81, 7.9, 12.32], [4.74, 3.66, 13.0], [4.74, 0.59, 13.0], [2.17, 2.12, 13.81], [0.09, 6.37, 13.87], [2.93, 0.0, 14.18], [2.93, 4.24, 14.18], [5.77, 2.12, 14.48], [3.7, 6.37, 14.54], [1.13, 4.83, 15.35], [1.13, 7.9, 15.35], [4.06, 3.66, 16.04], [4.06, 0.59, 16.04], [0.76, 2.12, 16.85], [2.84, 6.37, 16.91], [0.0, 0.0, 17.21], [0.0, 4.24, 17.21], [3.03, 2.12, 17.52], [5.1, 6.37, 17.58], [1.81, 4.83, 18.39], [1.81, 7.9, 18.39], [4.74, 3.66, 19.07], [4.74, 0.59, 19.07], [2.17, 2.11, 19.94], [0.06, 6.36, 19.83], [2.97, 0.02, 20.35], [2.93, 4.2, 20.2], [5.73, 2.07, 20.62], [3.65, 6.37, 20.43], [1.05, 4.8, 21.32], [1.05, 7.92, 21.32], [4.03, 3.8, 22.12], [4.28, 0.71, 22.09], [0.56, 2.28, 23.39], [2.84, 6.36, 22.71], [0.2, 0.04, 23.36], [0.02, 4.46, 23.16], [2.94, 2.52, 23.8], [4.93, 6.37, 23.62], [1.94, 4.73, 24.12], [1.94, 8.0, 24.11], [5.12, 12.59, 7.3], [5.12, 8.62, 7.3], [2.28, 10.61, 7.77], [5.82, 14.85, 7.95], [3.1, 8.58, 8.16], [3.1, 12.63, 8.16], [0.06, 10.61, 8.25], [3.57, 14.85, 8.37], [1.27, 13.36, 9.32], [1.27, 16.34, 9.32], [4.01, 12.18, 10.03], [4.01, 9.03, 10.03], [0.77, 10.61, 10.71], [2.8, 14.85, 10.79], [0.03, 8.5, 11.11], [0.03, 12.72, 11.11], [3.02, 10.61, 11.47], [5.15, 14.85, 11.41], [1.81, 13.32, 12.32], [1.81, 16.39, 12.32], [4.74, 12.14, 13.0], [4.74, 9.07, 13.0], [2.17, 10.61, 13.81], [0.09, 14.85, 13.87], [2.93, 8.49, 14.18], [2.93, 12.73, 14.18], [5.77, 10.61, 14.48], [3.7, 14.85, 14.54], [1.13, 13.32, 15.35], [1.13, 16.39, 15.35], [4.06, 12.14, 16.04], [4.06, 9.07, 16.04], [0.76, 10.61, 16.85], [2.84, 14.85, 16.91], [0.0, 8.49, 17.21], [0.0, 12.73, 17.21], [3.03, 10.61, 17.52], [5.1, 14.85, 17.58], [1.81, 13.32, 18.39], [1.81, 16.39, 18.39], [4.74, 12.14, 19.07], [4.74, 9.07, 19.07], [2.17, 10.62, 19.94], [0.12, 14.86, 19.96], [2.92, 8.53, 20.2], [2.97, 12.71, 20.35], [5.73, 10.66, 20.62], [3.71, 14.86, 20.72], [1.07, 13.2, 21.42], [1.05, 16.53, 21.41], [4.28, 12.03, 22.09], [4.03, 8.94, 22.12], [0.58, 10.45, 23.35], [3.08, 14.84, 23.16], [0.02, 8.27, 23.15], [0.21, 12.68, 23.36], [2.94, 10.21, 23.8], [5.35, 14.85, 23.79], [2.25, 12.92, 24.16], [2.25, 16.75, 24.15], [0.16, 6.35, 50.29], [3.09, 6.34, 49.86], [3.08, 6.35, 48.05], [3.07, 6.35, 46.24], [0.14, 6.35, 46.07], [3.07, 6.35, 43.61], [0.14, 6.35, 43.39], [0.14, 6.35, 41.57], [0.14, 6.35, 39.74], [3.07, 6.35, 39.52], [0.14, 6.35, 37.05], [3.07, 6.35, 36.83], [3.07, 6.35, 35.01], [3.07, 6.35, 33.18], [0.14, 6.35, 32.96], [3.08, 6.35, 30.34], [5.87, 6.33, 30.45], [0.16, 6.36, 28.62], [0.47, 6.45, 26.88], [3.03, 6.38, 26.1], [0.16, 12.01, 50.29], [3.09, 12.0, 49.86], [3.08, 12.0, 48.05], [3.07, 12.01, 46.24], [0.14, 12.01, 46.07], [3.07, 12.01, 43.61], [0.14, 12.01, 43.39], [0.14, 12.01, 41.57], [0.14, 12.0, 39.74], [3.07, 12.01, 39.52], [0.14, 12.01, 37.05], [3.07, 12.01, 36.83], [3.07, 12.01, 35.01], [3.07, 12.0, 33.18], [0.14, 12.01, 32.96], [3.06, 11.97, 30.52], [5.88, 11.97, 30.38], [0.12, 12.03, 28.56], [0.33, 12.06, 26.77], [3.07, 12.34, 26.54], [3.09, 9.18, 50.29], [0.16, 9.17, 49.86], [0.14, 9.18, 48.05], [0.13, 9.18, 46.24], [3.07, 9.18, 46.07], [0.14, 9.18, 43.61], [3.07, 9.18, 43.39], [3.07, 9.18, 41.57], [3.07, 9.18, 39.74], [0.14, 9.18, 39.52], [3.07, 9.18, 37.05], [0.14, 9.18, 36.83], [0.14, 9.18, 35.01], [0.14, 9.18, 33.18], [3.07, 9.18, 32.96], [0.16, 9.16, 30.41], [3.07, 9.16, 29.77], [3.31, 9.32, 27.98], [3.47, 9.57, 26.11], [0.36, 9.31, 26.38], [0.16, 0.69, 50.29], [3.09, 0.68, 49.86], [3.08, 0.69, 48.05], [3.07, 0.69, 46.24], [0.14, 0.69, 46.07], [3.07, 0.69, 43.61], [0.14, 0.69, 43.39], [0.14, 0.69, 41.57], [0.14, 0.69, 39.74], [3.07, 0.69, 39.52], [0.14, 0.69, 37.05], [3.07, 0.69, 36.83], [3.07, 0.69, 35.01], [3.07, 0.69, 33.18], [0.14, 0.69, 32.96], [3.06, 0.73, 30.51], [5.88, 0.72, 30.37], [0.11, 0.67, 28.55], [0.34, 0.67, 26.77], [3.07, 0.36, 26.52], [3.09, 14.84, 50.29], [0.16, 14.83, 49.86], [0.14, 14.83, 48.05], [0.13, 14.84, 46.24], [3.07, 14.84, 46.07], [0.14, 14.84, 43.61], [3.07, 14.84, 43.39], [3.07, 14.84, 41.57], [3.07, 14.83, 39.74], [0.14, 14.84, 39.52], [3.07, 14.84, 37.05], [0.14, 14.84, 36.83], [0.14, 14.84, 35.01], [0.14, 14.83, 33.18], [3.07, 14.84, 32.96], [0.14, 14.83, 30.53], [2.92, 14.84, 30.46], [3.17, 14.84, 28.7], [3.57, 14.84, 26.96], [0.26, 14.84, 26.38], [3.09, 3.52, 50.29], [0.16, 3.51, 49.86], [0.14, 3.52, 48.05], [0.13, 3.52, 46.24], [3.07, 3.52, 46.07], [0.14, 3.52, 43.61], [3.07, 3.52, 43.39], [3.07, 3.52, 41.57], [3.07, 3.52, 39.74], [0.14, 3.52, 39.52], [3.07, 3.52, 37.05], [0.14, 3.52, 36.83], [0.14, 3.52, 35.01], [0.14, 3.52, 33.18], [3.07, 3.52, 32.96], [0.17, 3.54, 30.41], [3.06, 3.54, 29.75], [3.31, 3.38, 27.96], [3.49, 3.14, 26.1], [0.36, 3.36, 26.37]], "largest_force_eV_per_A": 0.022}, "notes_on_the_results": {"warnings": ["Alone, the slab of Ba₂ZnN₂ has states deep in its gap, as a face that isn't fully reconstructed does. Its bare levels, the dipole and the work may therefore be far from a real surface's, and so may the line-up where the crystals hardly bond.", "The joined cell has next to no gap in r²SCAN, so the offsets depend on how the states there are filled."]}, "run_times": ["structure search with the learned potential PET-MAD and D3 (240 atoms): 510 s on 16 vCPUs (AMD EPYC).", "r²SCAN+rVV10 potentials and edges of a bulk crystal in our DFT code, 2 runs (5 to 20 atoms): 5 to 8 s each on 16 vCPUs (AMD EPYC).", "HSE06 band edges of a bulk crystal in our DFT code (20 atoms): 29 s on 60 vCPUs (AMD EPYC).", "HSE06 band edges of a bulk crystal in our DFT code (5 atoms): 9 s on 16 vCPUs (Intel Xeon).", "r²SCAN+rVV10 relaxation of a slab in our DFT code, 2 runs (240 atoms): 4,296 to 5,103 s each on 60 vCPUs (AMD EPYC, Intel Xeon).", "r²SCAN+rVV10 single point of a slab in our DFT code (240 atoms): 1,059 s on 60 vCPUs (Intel Xeon).", "r²SCAN+rVV10 relaxation of a slab in our DFT code (120 atoms): 292 s on 16 vCPUs (Intel Xeon).", "r²SCAN+rVV10 single point of a slab in our DFT code (120 atoms): 158 s on 16 vCPUs (Intel Xeon).", "r²SCAN+rVV10 relaxation of a slab in our DFT code (120 atoms): 1,678 s on 16 vCPUs (Intel Xeon).", "r²SCAN+rVV10 single point of a slab in our DFT code (120 atoms): 709 s on 16 vCPUs (Intel Xeon)."]}